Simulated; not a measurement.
{"material": "Ia-3 La₂O₃(110) on Pnma Sb₂S₃(100)", "family": "junctions of semiconductors and insulators", "design": {"substrate": "Sb2S3", "film": "La2O3 Ia-3", "fit": 1}, "method": "One abrupt interface between two stoichiometric slabs in vacuum, at 0 K, with the film strained to the substrate. Indices are on the axes of each space group's standard setting. Each crystal was relaxed beforehand in r²SCAN+rVV10 in VASP. The learned potential PET-MAD ranked its faces and endings, and with D3 chose the arrangement, and but for magnetic metals and some other magnets set the film's thinning and inner displacements and each slab's far face, which DFT holds as they are. r²SCAN+rVV10 in our DFT code (PAW, 480 eV, dipole correction) relaxed up to 6 Å on each side of the interface, and the same atoms of each slab alone, for up to three pairs of endings. The values are those of the pair with the highest work of separation less the cost of its two cuts, which is the potential's less what the bare slabs gain in DFT. Band edges are those of the unstrained bulk crystals in HSE06, plus any spin–orbit shift from r²SCAN in VASP, lined up by the atoms' potentials in each slab's middle, and followed to the interface along any field there.", "check_against_measurements": {"summary": "The valence offsets were compared with published measurements on 103 pairs, whatever face was measured, and the conduction offsets on 40, many of them derived from measured gaps. They were 0.91 and 0.93 eV off (root mean square). Half of the valence offsets were within 0.38 eV, but 19 missed by over 1 eV, and the worst by 3.9 eV. Sorted afterwards, those with a face that is said to be made neutral by a partly filled plane, or with a warning of a field, did no better than predicting no change, and those with a gap of over 6 eV were about 1.2 eV off. The work and the dipole are unchecked. About a fifth of the library was added after this comparison: most of its magnets, ordered alloys and semimetals, every crystal of over 24 atoms, and those with Pr, Nd or a noble gas.", "properties": {"valence offset": {"bar": "missed, with a mean error in a change of 0.92 eV, against a bar of 0.35 and 1.76 for predicting no change", "least_change_taken_as_resolved": "0.95 eV"}, "conduction offset": {"bar": "missed, with a mean error in a change of 0.70 eV, against a bar of 0.35 and 1.42 for predicting no change", "least_change_taken_as_resolved": "0.95 eV"}}}, "warnings": ["Only those faces of La₂O₃ that have small cells were tried, so it may have one of lower energy.", "Nothing tests how far the two crystals would react in time, or whether this interface could be grown. Other faces, endings or oxygen contents can give very different values."], "substrate": {"formula": "Sb2S3", "space_group": "Pnma", "lattice_lengths_A": [11.443, 3.839, 11.22], "face": "(100)", "cells_in_the_ending": 1, "outer_planes_before_relaxing": "S, SbS at 0.8 Å, SbS at 1.9 Å, SbS at 2.8 Å", "on_the_relaxed_bare_face": "each element's outermost atom lies at a depth of 0.0 Å for S and 0.7 Å for Sb", "hse06_gap_eV": 1.78, "r2scan_rvv10_gap_without_spin_orbit_coupling_eV": 1.47, "spin_orbit_coupling_included": true, "bare_ionisation_energy_eV": 5.79, "bare_electron_affinity_eV": 4.0}, "film": {"formula": "La2O3", "space_group": "Ia-3", "lattice_lengths_A": [11.335, 11.335, 11.335], "face": "(110)", "cells_in_the_ending": 1, "outer_planes_before_relaxing": "LaO₃, La₃O₃ at 0.4 Å, La₃O₄ at 2.2 Å, LaO₂ at 2.5 Å", "on_the_relaxed_bare_face": "each element's outermost atom lies at a depth of 0.0 Å for O and 0.0 Å for La", "note": "The lattice lengths are the unstrained crystal's, and the bare levels the strained film's.", "hse06_gap_eV": 4.91, "r2scan_rvv10_gap_without_spin_orbit_coupling_eV": 3.78, "spin_orbit_coupling_included": true, "bare_ionisation_energy_eV": 5.15, "bare_electron_affinity_eV": 0.23}, "fit": "2 cells of La₂O₃(110) on 4 of Sb₂S₃(100), with [001] along [001], in 172.3 Å² and 360 atoms; the film is strained by −1.0% and −4.2% in the plane and +2.7% along its normal", "values": {"valence_offset_eV": -1.25, "conduction_offset_eV": 1.88, "work_of_separation_J_per_m2": 0.63, "shortest_distance_across_A": 2.01, "interface_dipole_eV": -1.89, "alignment": "straddling (type I), with the lower conduction edge in Sb₂S₃ and the higher valence edge in Sb₂S₃"}, "standard_errors": {"work_of_separation_J_per_m2": 0.02, "valence_offset_eV": 0.02, "conduction_offset_eV": 0.02, "interface_dipole_eV": 0.04, "shortest_distance_across_A": 0.01}, "definitions": {"valence_offset_eV": "The film's valence edge less the substrate's.", "conduction_offset_eV": "The film's conduction edge less the substrate's.", "work_of_separation_J_per_m2": "The energy to part the interface into two relaxed slabs, with the film still strained.", "shortest_distance_across_A": "The shortest distance between an atom of the substrate and one of the film.", "interface_dipole_eV": "How far joining raises the film's levels against the substrate's, from where a common vacuum level puts them.", "standard_errors": "Rough allowances for tied endings, a field in a slab, charge in r²SCAN's bands or a semimetal's gap on the k-mesh. They aren't statistical, and leave out the method's own error."}, "search": ["the learned potential PET-MAD, with D3's dispersion, relaxed 32 placings of 2 pairs of endings, and has a work of separation of 0.71 J/m² for this one", "Sb₂S₃ ends, before relaxing and in one cell of its face, in S, SbS at 0.8 Å, SbS at 1.9 Å, SbS at 2.8 Å", "La₂O₃ ends, before relaxing and in one cell of its face, in LaO₃, La₃O₃ at 0.4 Å, La₃O₄ at 2.2 Å, LaO₂ at 2.5 Å"], "other_endings": ["in the same DFT with La₂O₃ ending in La₃O₄, LaO₂ at 0.4 Å, LaO₃ at 2.0 Å, La₃O₃ at 2.4 Å, which ranks 0.05 J/m² behind: valence offset −1.20 eV, conduction offset +1.93 eV, dipole −1.97 eV and work of separation 0.58 J/m², with a bare ionisation energy of 5.02 eV for La₂O₃ and O–Sb nearest across (its joined cell's furthest atom, of O, moved 0.81 Å)", "another pair of endings ties with the first, in this ranking or in the potential's alone, so its values could have come first"], "bonding": "shortest distance across 2.01 Å (O–Sb, the film's atom first); contacts within 1.17 times their covalent radii and 0.7 Å of both atoms' shortest: O–Sb 1.7 per nm² at 2.01–2.06 Å, La–S 7.5 per nm² at 3.10–3.62 Å, La–Sb 1.2 per nm² at 3.68–3.81 Å", "structure": {"cell_A": [[0.0, 11.22, 0.0], [-15.355, 0.0, 0.0], [0.0, 0.0, 56.0]], "symbols": "S Sb S S Sb Sb S S Sb S S Sb S S Sb Sb S S Sb S S Sb S S Sb Sb S S Sb S S Sb S S Sb Sb S S Sb S S Sb S S Sb Sb S S Sb S S Sb S S Sb Sb S S Sb S S Sb S S Sb Sb S S Sb S S Sb S S Sb Sb S S Sb S S Sb S S Sb Sb S S Sb S S Sb S S Sb Sb S S Sb S S Sb S S Sb Sb S S Sb S S Sb S S Sb Sb S S Sb S S Sb S S Sb Sb S S Sb S S Sb S S Sb Sb S S Sb S S Sb S S Sb Sb S S Sb S S Sb S S Sb Sb S S Sb S La O O O La La O O O La O La O O La La O O La O La O O O La La O O O La O La O O La La O O La O La O O O La La O O O La O La O O La La O O La O La O O O La La O O O La O La O O La La O O La O La O O O La La O O O La O La O O La La O O La O La O O O La La O O O La O La O O La La O O La O La O O O La La O O O La O La O O La La O O La O La O O O La La O O O La O La O O La La O O La O La O O O La La O O O La O La O O La La O O La O La O O O La La O O O La O La O O La La O O La O", "substrate_atoms": 160, "positions_from_the_learned_potential_A": [[-10.57, 2.08, 6.78], [-8.65, 0.43, 7.47], [-8.65, 4.95, 7.52], [-10.56, 9.77, 8.6], [-10.56, 3.83, 8.71], [-8.64, 7.6, 9.46], [-8.64, 1.31, 9.74], [-10.56, 6.25, 10.49], [-10.57, 10.8, 10.83], [-8.64, 9.02, 11.51], [-10.56, 3.47, 12.51], [-8.64, 5.22, 13.16], [-8.64, 0.68, 13.43], [-10.56, 6.98, 14.28], [-10.56, 1.95, 14.53], [-8.64, 9.27, 15.18], [-8.64, 4.24, 15.43], [-10.56, 10.54, 16.28], [-10.56, 6.0, 16.55], [-8.64, 7.75, 17.2], [-10.56, 2.14, 18.23], [-8.64, 0.39, 18.88], [-8.64, 4.93, 19.15], [-10.56, 9.85, 20.0], [-10.56, 3.66, 20.25], [-8.64, 7.56, 20.9], [-8.64, 1.37, 21.15], [-10.56, 6.29, 22.0], [-10.56, 10.83, 22.27], [-8.64, 9.08, 22.92], [-10.52, 3.6, 23.98], [-8.71, 5.32, 24.72], [-8.59, 0.82, 24.92], [-10.67, 7.09, 25.56], [-10.66, 2.25, 26.07], [-8.82, 9.99, 26.49], [-8.73, 4.28, 27.05], [-10.27, 11.09, 28.12], [-10.55, 6.17, 28.18], [-8.74, 7.86, 28.55], [-6.73, 2.08, 6.78], [-4.81, 0.43, 7.47], [-4.81, 4.95, 7.52], [-6.72, 9.77, 8.6], [-6.73, 3.83, 8.71], [-4.8, 7.6, 9.46], [-4.8, 1.31, 9.74], [-6.72, 6.25, 10.49], [-6.73, 10.8, 10.83], [-4.8, 9.02, 11.51], [-6.72, 3.47, 12.51], [-4.8, 5.22, 13.16], [-4.8, 0.68, 13.43], [-6.72, 6.98, 14.28], [-6.72, 1.95, 14.53], [-4.8, 9.27, 15.18], [-4.8, 4.24, 15.43], [-6.72, 10.54, 16.28], [-6.72, 6.0, 16.55], [-4.8, 7.75, 17.2], [-6.72, 2.14, 18.23], [-4.8, 0.39, 18.88], [-4.8, 4.93, 19.15], [-6.72, 9.85, 20.0], [-6.72, 3.66, 20.25], [-4.8, 7.56, 20.9], [-4.8, 1.37, 21.15], [-6.72, 6.29, 22.0], [-6.72, 10.83, 22.27], [-4.8, 9.08, 22.92], [-6.79, 3.59, 24.07], [-5.01, 5.5, 24.75], [-4.82, 0.82, 24.96], [-6.7, 7.16, 25.65], [-6.71, 2.11, 26.08], [-4.88, 9.28, 26.55], [-4.75, 4.16, 26.91], [-6.76, 10.62, 27.74], [-6.8, 6.34, 28.25], [-4.86, 7.88, 28.71], [-2.89, 2.08, 6.78], [-0.97, 0.43, 7.47], [-0.97, 4.95, 7.52], [-2.88, 9.77, 8.6], [-2.89, 3.83, 8.71], [-0.96, 7.6, 9.46], [-0.96, 1.31, 9.74], [-2.88, 6.25, 10.49], [-2.89, 10.8, 10.83], [-0.97, 9.02, 11.51], [-2.88, 3.47, 12.51], [-0.96, 5.22, 13.16], [-0.96, 0.68, 13.43], [-2.88, 6.98, 14.28], [-2.88, 1.95, 14.53], [-0.96, 9.27, 15.18], [-0.96, 4.24, 15.43], [-2.88, 10.54, 16.28], [-2.88, 6.0, 16.55], [-0.96, 7.75, 17.2], [-2.88, 2.14, 18.23], [-0.96, 0.39, 18.88], [-0.96, 4.93, 19.15], [-2.88, 9.85, 20.0], [-2.88, 3.66, 20.25], [-0.96, 7.56, 20.9], [-0.96, 1.37, 21.15], [-2.88, 6.29, 22.0], [-2.88, 10.83, 22.27], [-0.96, 9.08, 22.92], [-2.84, 3.45, 23.99], [-0.99, 5.02, 24.5], [-1.04, 0.61, 24.91], [-2.96, 7.1, 25.76], [-2.97, 2.07, 26.06], [-1.06, 9.68, 26.25], [-0.96, 4.35, 27.0], [-2.89, 10.5, 27.74], [-2.74, 6.0, 27.87], [-0.92, 7.5, 28.89], [-14.4, 2.08, 6.78], [-12.48, 0.43, 7.47], [-12.48, 4.95, 7.52], [-14.4, 9.77, 8.6], [-14.4, 3.83, 8.71], [-12.48, 7.6, 9.46], [-12.48, 1.31, 9.74], [-14.4, 6.25, 10.49], [-14.41, 10.8, 10.83], [-12.48, 9.02, 11.51], [-14.4, 3.47, 12.51], [-12.48, 5.22, 13.16], [-12.48, 0.68, 13.43], [-14.4, 6.98, 14.28], [-14.4, 1.95, 14.53], [-12.48, 9.27, 15.18], [-12.48, 4.24, 15.43], [-14.4, 10.54, 16.28], [-14.4, 6.0, 16.55], [-12.48, 7.75, 17.2], [-14.4, 2.14, 18.23], [-12.48, 0.39, 18.88], [-12.48, 4.93, 19.15], [-14.4, 9.85, 20.0], [-14.4, 3.66, 20.25], [-12.48, 7.56, 20.9], [-12.48, 1.37, 21.15], [-14.4, 6.29, 22.0], [-14.4, 10.83, 22.27], [-12.48, 9.08, 22.92], [-14.56, 3.39, 23.93], [-12.42, 5.51, 24.71], [-12.47, 0.82, 24.93], [-14.26, 7.34, 25.63], [-14.32, 2.02, 25.99], [-12.67, 9.05, 26.41], [-12.55, 4.03, 26.83], [-14.5, 10.48, 27.64], [-14.27, 6.2, 28.26], [-12.43, 7.96, 28.7], [-10.65, 1.67, 49.22], [-12.24, 6.23, 49.13], [-0.89, 11.13, 49.07], [-12.57, 2.92, 49.06], [-14.26, 1.28, 48.96], [-6.58, 1.46, 48.96], [-0.49, 2.87, 48.66], [-12.1, 0.04, 48.76], [-8.65, 0.58, 48.93], [-2.49, 1.59, 48.73], [-6.59, 3.06, 47.35], [-12.22, 4.44, 47.37], [-10.28, 2.83, 47.25], [-10.59, 8.84, 47.07], [-8.57, 10.11, 47.11], [-0.83, 10.09, 46.97], [-14.17, 5.74, 47.02], [-14.4, 0.5, 46.75], [-12.49, 10.15, 46.71], [-2.73, 0.3, 46.73], [-6.77, 1.66, 45.19], [-0.66, 3.01, 45.14], [-12.48, 3.43, 45.13], [-8.81, 0.34, 45.06], [-10.45, 2.03, 44.96], [-2.75, 1.95, 44.95], [-12.05, 0.34, 44.82], [-8.37, 3.36, 44.79], [-12.54, 8.58, 44.78], [-14.11, 1.72, 44.7], [-10.46, 5.92, 43.22], [-0.68, 4.55, 43.18], [-6.44, 0.51, 43.14], [-14.43, 0.08, 42.98], [-12.36, 4.49, 42.91], [-12.36, 10.11, 42.91], [-10.3, 8.91, 42.85], [-10.6, 2.85, 42.69], [-8.69, 4.43, 42.65], [-14.26, 3.07, 42.61], [-2.93, 1.69, 41.12], [-12.18, 0.39, 41.01], [-8.64, 11.19, 41.0], [-12.66, 8.66, 40.97], [-6.6, 1.33, 40.85], [-14.29, 1.42, 40.86], [-8.23, 3.04, 40.75], [-12.24, 5.59, 40.71], [-1.03, 0.38, 40.69], [-10.27, 1.69, 40.59], [-14.3, 3.07, 39.1], [-12.19, 10.05, 39.06], [-2.6, 2.86, 39.02], [-10.59, 3.3, 38.86], [-0.84, 10.1, 38.8], [-8.52, 10.1, 38.8], [-14.14, 0.08, 38.73], [-6.76, 0.51, 38.57], [-12.53, 4.54, 38.53], [-10.42, 0.31, 38.49], [-14.45, 1.68, 37.0], [-8.33, 2.98, 36.9], [-12.49, 9.01, 36.88], [-1.13, 0.32, 36.85], [-2.76, 2.04, 36.74], [-10.44, 1.95, 36.74], [-12.07, 5.94, 36.63], [-0.72, 3.39, 36.6], [-12.55, 2.99, 36.58], [-6.43, 1.69, 36.48], [-10.43, 0.23, 35.06], [-0.67, 10.15, 34.93], [-14.07, 0.42, 35.04], [-14.4, 5.71, 34.72], [-12.35, 10.03, 34.63], [-12.32, 4.58, 34.68], [-10.29, 3.33, 34.69], [-2.9, 2.93, 34.52], [-8.69, 9.98, 34.4], [-14.26, 8.61, 34.39], [-10.6, 1.67, 33.01], [-12.21, 5.95, 32.59], [-0.94, 0.1, 32.89], [-12.63, 3.11, 32.84], [-14.3, 1.41, 32.79], [-6.58, 1.34, 32.64], [-0.54, 3.18, 32.5], [-12.27, 0.1, 32.63], [-8.74, 0.36, 32.52], [-2.6, 1.72, 32.39], [-6.49, 3.14, 31.09], [-12.18, 4.26, 30.91], [-10.3, 2.88, 31.03], [-10.68, 9.28, 31.15], [-0.91, 4.49, 30.71], [-0.79, 10.32, 30.54], [-14.12, 5.49, 30.23], [-14.34, 0.75, 30.64], [-12.56, 10.44, 30.45], [-2.69, 0.4, 30.55], [-2.98, 7.28, 49.22], [-4.56, 0.62, 49.13], [-8.56, 5.52, 49.07], [-4.9, 8.53, 49.06], [-6.59, 6.89, 48.96], [-14.26, 7.07, 48.96], [-8.17, 8.48, 48.66], [-4.42, 5.65, 48.76], [-0.98, 6.19, 48.93], [-10.17, 7.2, 48.73], [-14.27, 8.67, 47.35], [-4.54, 10.05, 47.37], [-2.6, 8.44, 47.25], [-2.92, 3.23, 47.07], [-0.89, 4.5, 47.11], [-8.51, 4.48, 46.97], [-6.49, 0.13, 47.02], [-6.72, 6.11, 46.75], [-4.81, 4.54, 46.71], [-10.4, 5.91, 46.73], [-14.44, 7.27, 45.19], [-8.34, 8.62, 45.14], [-4.81, 9.04, 45.13], [-1.13, 5.95, 45.06], [-2.77, 7.64, 44.96], [-10.42, 7.56, 44.95], [-4.38, 5.95, 44.82], [-0.69, 8.97, 44.79], [-4.86, 2.97, 44.78], [-6.43, 7.33, 44.7], [-2.78, 0.31, 43.22], [-8.35, 10.16, 43.18], [-14.12, 6.12, 43.14], [-6.75, 5.69, 42.98], [-4.68, 10.1, 42.91], [-4.68, 4.5, 42.91], [-2.62, 3.3, 42.85], [-2.92, 8.46, 42.69], [-1.01, 10.04, 42.65], [-6.58, 8.68, 42.61], [-10.61, 7.3, 41.12], [-4.5, 6.0, 41.01], [-0.97, 5.58, 41.0], [-4.98, 3.05, 40.97], [-14.28, 6.94, 40.85], [-6.61, 7.03, 40.86], [-0.55, 8.65, 40.75], [-4.56, 11.2, 40.71], [-8.71, 5.99, 40.69], [-2.59, 7.3, 40.59], [-6.62, 8.68, 39.1], [-4.51, 4.44, 39.06], [-10.28, 8.47, 39.02], [-2.91, 8.91, 38.86], [-8.52, 4.49, 38.8], [-0.84, 4.49, 38.8], [-6.46, 5.69, 38.73], [-14.44, 6.12, 38.57], [-4.85, 10.15, 38.53], [-2.75, 5.92, 38.49], [-6.77, 7.29, 37.0], [-0.66, 8.59, 36.9], [-4.81, 3.4, 36.88], [-8.81, 5.93, 36.85], [-10.44, 7.65, 36.74], [-2.76, 7.56, 36.74], [-4.39, 0.33, 36.63], [-8.4, 9.0, 36.6], [-4.87, 8.6, 36.58], [-14.11, 7.3, 36.48], [-2.77, 5.92, 35.0], [-8.33, 4.56, 34.94], [-6.45, 6.17, 34.88], [-6.78, 0.04, 34.79], [-4.68, 4.5, 34.67], [-4.68, 10.09, 34.69], [-2.62, 8.89, 34.68], [-10.58, 8.32, 34.44], [-1.0, 4.49, 34.46], [-6.58, 3.07, 34.42], [-2.92, 7.36, 32.88], [-4.45, 0.38, 32.89], [-8.63, 5.49, 32.71], [-4.98, 8.63, 32.78], [-6.6, 6.98, 32.58], [-14.28, 7.16, 32.51], [-8.23, 8.63, 32.45], [-4.6, 5.56, 32.42], [-0.99, 5.99, 32.4], [-10.29, 7.35, 32.22], [-14.17, 9.05, 31.27], [-4.37, 10.13, 30.85], [-2.4, 8.85, 31.3], [-2.91, 3.51, 30.79], [-8.56, 10.21, 30.62], [-8.51, 4.25, 30.75], [-6.49, 11.02, 30.9], [-6.82, 6.01, 30.35], [-4.86, 4.46, 30.39], [-10.4, 5.72, 30.23]], "relaxed_positions_A": [[-10.57, 2.08, 6.78], [-8.65, 0.43, 7.47], [-8.65, 4.95, 7.52], [-10.56, 9.77, 8.6], [-10.56, 3.83, 8.71], [-8.64, 7.6, 9.46], [-8.64, 1.31, 9.74], [-10.56, 6.25, 10.49], [-10.57, 10.8, 10.83], [-8.64, 9.02, 11.51], [-10.56, 3.47, 12.51], [-8.64, 5.22, 13.16], [-8.64, 0.68, 13.43], [-10.56, 6.98, 14.28], [-10.56, 1.95, 14.53], [-8.64, 9.27, 15.18], [-8.64, 4.24, 15.43], [-10.56, 10.54, 16.28], [-10.56, 6.0, 16.55], [-8.64, 7.75, 17.2], [-10.56, 2.14, 18.23], [-8.64, 0.39, 18.88], [-8.64, 4.93, 19.15], [-10.56, 9.85, 20.0], [-10.56, 3.66, 20.25], [-8.64, 7.56, 20.9], [-8.64, 1.37, 21.15], [-10.56, 6.29, 22.0], [-10.56, 10.83, 22.27], [-8.64, 9.08, 22.92], [-10.65, 3.57, 23.95], [-8.68, 5.43, 24.75], [-8.71, 0.81, 24.92], [-10.61, 7.05, 25.56], [-10.66, 2.23, 26.04], [-8.84, 10.03, 26.64], [-8.69, 4.11, 26.92], [-10.22, 11.17, 28.26], [-10.53, 6.21, 28.32], [-8.71, 7.93, 28.67], [-6.73, 2.08, 6.78], [-4.81, 0.43, 7.47], [-4.81, 4.95, 7.52], [-6.72, 9.77, 8.6], [-6.73, 3.83, 8.71], [-4.8, 7.6, 9.46], [-4.8, 1.31, 9.74], [-6.72, 6.25, 10.49], [-6.73, 10.8, 10.83], [-4.8, 9.02, 11.51], [-6.72, 3.47, 12.51], [-4.8, 5.22, 13.16], [-4.8, 0.68, 13.43], [-6.72, 6.98, 14.28], [-6.72, 1.95, 14.53], [-4.8, 9.27, 15.18], [-4.8, 4.24, 15.43], [-6.72, 10.54, 16.28], [-6.72, 6.0, 16.55], [-4.8, 7.75, 17.2], [-6.72, 2.14, 18.23], [-4.8, 0.39, 18.88], [-4.8, 4.93, 19.15], [-6.72, 9.85, 20.0], [-6.72, 3.66, 20.25], [-4.8, 7.56, 20.9], [-4.8, 1.37, 21.15], [-6.72, 6.29, 22.0], [-6.72, 10.83, 22.27], [-4.8, 9.08, 22.92], [-6.74, 3.54, 23.97], [-5.03, 5.42, 24.76], [-4.81, 0.71, 24.96], [-6.79, 7.05, 25.61], [-6.79, 2.21, 26.03], [-4.89, 9.5, 26.62], [-4.81, 4.08, 26.91], [-6.75, 10.72, 27.83], [-6.8, 6.37, 28.37], [-4.91, 7.93, 28.75], [-2.89, 2.08, 6.78], [-0.97, 0.43, 7.47], [-0.97, 4.95, 7.52], [-2.88, 9.77, 8.6], [-2.89, 3.83, 8.71], [-0.96, 7.6, 9.46], [-0.96, 1.31, 9.74], [-2.88, 6.25, 10.49], [-2.89, 10.8, 10.83], [-0.97, 9.02, 11.51], [-2.88, 3.47, 12.51], [-0.96, 5.22, 13.16], [-0.96, 0.68, 13.43], [-2.88, 6.98, 14.28], [-2.88, 1.95, 14.53], [-0.96, 9.27, 15.18], [-0.96, 4.24, 15.43], [-2.88, 10.54, 16.28], [-2.88, 6.0, 16.55], [-0.96, 7.75, 17.2], [-2.88, 2.14, 18.23], [-0.96, 0.39, 18.88], [-0.96, 4.93, 19.15], [-2.88, 9.85, 20.0], [-2.88, 3.66, 20.25], [-0.96, 7.56, 20.9], [-0.96, 1.37, 21.15], [-2.88, 6.29, 22.0], [-2.88, 10.83, 22.27], [-0.96, 9.08, 22.92], [-2.83, 3.41, 23.99], [-1.01, 5.0, 24.6], [-1.01, 0.53, 24.95], [-2.99, 7.07, 25.79], [-3.01, 2.02, 26.05], [-1.05, 9.6, 26.37], [-1.01, 4.32, 27.04], [-2.96, 10.54, 27.82], [-2.78, 6.08, 27.95], [-0.94, 7.41, 29.0], [-14.4, 2.08, 6.78], [-12.48, 0.43, 7.47], [-12.48, 4.95, 7.52], [-14.4, 9.77, 8.6], [-14.4, 3.83, 8.71], [-12.48, 7.6, 9.46], [-12.48, 1.31, 9.74], [-14.4, 6.25, 10.49], [-14.41, 10.8, 10.83], [-12.48, 9.02, 11.51], [-14.4, 3.47, 12.51], [-12.48, 5.22, 13.16], [-12.48, 0.68, 13.43], [-14.4, 6.98, 14.28], [-14.4, 1.95, 14.53], [-12.48, 9.27, 15.18], [-12.48, 4.24, 15.43], [-14.4, 10.54, 16.28], [-14.4, 6.0, 16.55], [-12.48, 7.75, 17.2], [-14.4, 2.14, 18.23], [-12.48, 0.39, 18.88], [-12.48, 4.93, 19.15], [-14.4, 9.85, 20.0], [-14.4, 3.66, 20.25], [-12.48, 7.56, 20.9], [-12.48, 1.37, 21.15], [-14.4, 6.29, 22.0], [-14.4, 10.83, 22.27], [-12.48, 9.08, 22.92], [-14.56, 3.36, 23.97], [-12.33, 5.4, 24.7], [-12.55, 0.68, 24.94], [-14.29, 7.62, 25.51], [-14.37, 1.94, 25.98], [-12.69, 9.1, 26.52], [-12.54, 4.12, 26.88], [-14.52, 10.46, 27.77], [-14.33, 6.06, 28.1], [-12.43, 7.83, 28.77], [-10.64, 1.66, 49.39], [-12.22, 6.23, 49.3], [-0.87, 11.13, 49.24], [-12.56, 2.92, 49.24], [-14.25, 1.28, 49.13], [-6.56, 1.46, 49.13], [-0.47, 2.86, 48.83], [-12.08, 0.04, 48.93], [-8.64, 0.57, 49.11], [-2.48, 1.58, 48.9], [-6.58, 3.06, 47.52], [-12.21, 4.43, 47.54], [-10.26, 2.82, 47.42], [-10.58, 8.84, 47.25], [-8.55, 10.1, 47.28], [-0.82, 10.09, 47.14], [-14.15, 5.74, 47.19], [-14.38, 0.49, 46.92], [-12.47, 10.14, 46.88], [-2.71, 0.3, 46.9], [-6.75, 1.65, 45.36], [-0.64, 3.0, 45.31], [-12.47, 3.43, 45.3], [-8.79, 0.33, 45.23], [-10.43, 2.03, 45.13], [-2.73, 1.94, 45.12], [-12.04, 0.33, 44.99], [-8.36, 3.35, 44.96], [-12.52, 8.58, 44.95], [-14.09, 1.71, 44.87], [-10.44, 5.91, 43.39], [-0.66, 4.55, 43.35], [-6.42, 0.51, 43.31], [-14.41, 0.07, 43.15], [-12.34, 4.49, 43.08], [-12.34, 10.1, 43.08], [-10.28, 8.9, 43.02], [-10.58, 2.85, 42.86], [-8.67, 4.42, 42.82], [-14.25, 3.06, 42.78], [-2.92, 1.68, 41.29], [-12.16, 0.39, 41.18], [-8.63, 11.19, 41.17], [-12.64, 8.65, 41.14], [-6.59, 1.33, 41.02], [-14.27, 1.42, 41.03], [-8.21, 3.04, 40.92], [-12.22, 5.59, 40.89], [-1.02, 0.38, 40.87], [-10.26, 1.68, 40.76], [-14.28, 3.06, 39.27], [-12.18, 10.04, 39.24], [-2.59, 2.85, 39.19], [-10.57, 3.29, 39.04], [-0.83, 10.09, 38.97], [-8.51, 10.09, 38.97], [-14.12, 0.07, 38.9], [-6.75, 0.51, 38.74], [-12.51, 4.54, 38.7], [-10.41, 0.3, 38.66], [-14.43, 1.67, 37.17], [-8.32, 2.98, 37.07], [-12.47, 9.0, 37.05], [-1.12, 0.32, 37.02], [-2.75, 2.03, 36.91], [-10.42, 1.95, 36.91], [-12.05, 5.93, 36.8], [-0.71, 3.38, 36.77], [-12.53, 2.98, 36.75], [-6.41, 1.68, 36.65], [-10.41, 0.23, 35.2], [-0.67, 10.15, 35.11], [-14.06, 0.43, 35.16], [-14.38, 5.72, 34.88], [-12.33, 10.05, 34.83], [-12.32, 4.55, 34.85], [-10.28, 3.32, 34.83], [-2.89, 2.9, 34.65], [-8.68, 9.97, 34.56], [-14.26, 8.63, 34.56], [-10.6, 1.66, 33.15], [-12.27, 5.94, 32.68], [-0.92, 0.05, 33.01], [-12.63, 3.09, 32.99], [-14.28, 1.35, 32.89], [-6.55, 1.31, 32.79], [-0.52, 3.15, 32.62], [-12.24, 0.06, 32.75], [-8.73, 0.37, 32.65], [-2.57, 1.68, 32.51], [-6.49, 3.13, 31.21], [-12.21, 4.24, 31.06], [-10.34, 2.9, 31.15], [-10.66, 9.22, 31.24], [-0.89, 4.47, 30.84], [-0.78, 10.25, 30.68], [-14.13, 5.1, 29.85], [-14.3, 0.67, 30.73], [-12.53, 10.37, 30.56], [-2.66, 0.34, 30.67], [-2.96, 7.27, 49.39], [-4.54, 0.62, 49.3], [-8.55, 5.52, 49.24], [-4.88, 8.53, 49.24], [-6.57, 6.89, 49.13], [-14.24, 7.07, 49.13], [-8.15, 8.47, 48.83], [-4.41, 5.65, 48.93], [-0.96, 6.18, 49.11], [-10.15, 7.19, 48.9], [-14.25, 8.67, 47.52], [-4.53, 10.04, 47.54], [-2.58, 8.43, 47.42], [-2.9, 3.23, 47.25], [-0.88, 4.49, 47.28], [-8.49, 4.48, 47.14], [-6.47, 0.13, 47.19], [-6.71, 6.1, 46.92], [-4.8, 4.53, 46.88], [-10.39, 5.91, 46.9], [-14.43, 7.26, 45.36], [-8.32, 8.61, 45.31], [-4.79, 9.04, 45.3], [-1.11, 5.94, 45.23], [-2.75, 7.64, 45.13], [-10.41, 7.55, 45.12], [-4.36, 5.94, 44.99], [-0.68, 8.96, 44.96], [-4.85, 2.97, 44.95], [-6.41, 7.32, 44.87], [-2.76, 0.3, 43.39], [-8.34, 10.16, 43.35], [-14.1, 6.12, 43.31], [-6.73, 5.68, 43.15], [-4.67, 10.1, 43.08], [-4.67, 4.49, 43.08], [-2.61, 3.29, 43.02], [-2.91, 8.46, 42.86], [-0.99, 10.03, 42.82], [-6.57, 8.67, 42.78], [-10.6, 7.29, 41.29], [-4.48, 6.0, 41.18], [-0.95, 5.58, 41.17], [-4.96, 3.04, 41.14], [-14.27, 6.94, 41.02], [-6.6, 7.03, 41.03], [-0.54, 8.65, 40.92], [-4.54, 11.2, 40.89], [-8.69, 5.99, 40.87], [-2.58, 7.3, 40.76], [-6.61, 8.67, 39.27], [-4.5, 4.43, 39.24], [-10.27, 8.46, 39.19], [-2.89, 8.9, 39.04], [-8.51, 4.48, 38.97], [-0.83, 4.48, 38.97], [-6.45, 5.68, 38.9], [-14.42, 6.12, 38.74], [-4.84, 10.15, 38.7], [-2.73, 5.91, 38.66], [-6.75, 7.28, 37.17], [-0.64, 8.59, 37.07], [-4.79, 3.39, 37.05], [-8.8, 5.93, 37.02], [-10.42, 7.64, 36.91], [-2.74, 7.56, 36.91], [-4.37, 0.32, 36.8], [-8.38, 8.99, 36.77], [-4.85, 8.59, 36.75], [-14.09, 7.29, 36.65], [-2.74, 5.89, 35.15], [-8.32, 4.55, 35.11], [-6.44, 6.15, 35.0], [-6.76, 0.03, 34.93], [-4.67, 4.47, 34.83], [-4.67, 10.07, 34.86], [-2.61, 8.87, 34.83], [-10.59, 8.32, 34.58], [-0.98, 4.45, 34.61], [-6.58, 3.06, 34.57], [-2.91, 7.33, 33.05], [-4.43, 0.36, 33.02], [-8.64, 5.47, 32.81], [-4.96, 8.59, 32.93], [-6.58, 6.93, 32.71], [-14.28, 7.19, 32.76], [-8.22, 8.6, 32.59], [-4.58, 5.53, 32.52], [-0.94, 5.98, 32.53], [-10.29, 7.32, 32.39], [-14.13, 8.98, 31.36], [-4.35, 10.09, 31.02], [-2.39, 8.79, 31.43], [-2.87, 3.46, 30.86], [-8.53, 10.18, 30.78], [-8.52, 4.22, 30.87], [-6.47, 10.98, 31.04], [-6.8, 5.98, 30.39], [-4.83, 4.42, 30.51], [-10.42, 5.72, 30.29]], "largest_force_eV_per_A": 0.044}, "run_times": ["structure search with the learned potential PET-MAD and D3 (360 atoms): 945 s on 16 vCPUs (AMD EPYC).", "r²SCAN+rVV10 potentials and edges of a bulk crystal in our DFT code, 2 runs (20 to 40 atoms): 6 to 14 s each on 16 vCPUs (AMD EPYC).", "HSE06 band edges of a bulk crystal in our DFT code (20 atoms): 18 s on 16 vCPUs (AMD EPYC).", "HSE06 band edges of a bulk crystal in our DFT code (40 atoms): 18 s on 60 vCPUs (AMD EPYC).", "r²SCAN+rVV10 relaxation of a slab in our DFT code, 4 runs (360 atoms): 1,273 to 4,111 s each on 60 vCPUs (AMD EPYC, Intel Xeon).", "r²SCAN+rVV10 single point of a slab in our DFT code, 2 runs (360 atoms): 538 to 608 s each on 60 vCPUs (AMD EPYC).", "r²SCAN+rVV10 relaxation of a slab in our DFT code, 3 runs (160 to 200 atoms): 262 to 435 s each on 16 vCPUs (AMD EPYC).", "r²SCAN+rVV10 single point of a slab in our DFT code, 3 runs (160 to 200 atoms): 148 to 276 s each on 16 vCPUs (AMD EPYC, Intel Xeon)."]}